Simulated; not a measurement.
{"formula": "Fr2PbS3", "space_group": "C2/m", "property": "Bader charges", "method": {"name": "r²SCAN+rVV10, with Bader's analysis of the density", "program": "our DFT code", "known_error": "In our tests on over 100 crystals, our DFT code's and VASP's mean charges of an element differed by 0.01 e in the median, and by about 0.3 e at most, in perchlorates, where our DFT code's match a calculation with all the electrons."}, "notes": ["Sites are numbered by element in the order of the structure's list, and are given only where an element's atoms differ by 0.05 e or more.", "A Bader charge is not an oxidation state: in a salt it's usually smaller, and in an alloy it also counts how the atoms share the space.", "Our own script averages the atoms' charges, and gives any maximum of the density on a bond between two like atoms of a non-metal or metalloid to those atoms.", "The values leave out spin–orbit coupling.", "The remaining notes are on the crystal's structure and ground state.", "Nearly all the compounds of Fr from which the hull is built are copies of like elements' compounds, so a missing competing phase is likelier than usual."], "caution": "The crystal's structure or ground state is in some doubt; see the notes after the results.", "structure": {"cell": {"a": 14.459, "b": 7.384, "c": 10.39, "beta": 124.64}, "sites": [["Fr", "4i", 0.081, 0, 0.3596], ["Fr", "4i", 0.3054, 0, 0.1807], ["Pb", "4i", 0.377, 0, 0.8065], ["S", "4g", 0, 0.2453, 0], ["S", "4i", 0.1954, 0, 0.7699], ["S", "4i", 0.3875, 0, 0.5812]], "relaxed_in": "r²SCAN+rVV10", "starting_structure": "a guess, made by putting other elements into another crystal's structure, with its cell estimated from like compounds, by learned potentials and a fit to DFT's volumes"}, "values": {"mean_charges_e": {"Fr": 0.83, "Pb": 1.17, "S": -0.94}, "charges_of_unlike_sites_e": {"S1": -0.89, "S2": -0.98, "S3": -0.96}, "mean_basin_volumes_Å3": {"Fr": 44.6, "Pb": 23.7, "S": 38.1}}, "ground_state": {"method": "r²SCAN+rVV10", "program": "our DFT code", "energy_above_hull_meV_per_atom": 43, "magnetic_order": "none"}, "notes_on_the_results": {"notes": ["The remaining notes are on the crystal's structure and ground state.", "Spin–orbit coupling narrows the gap in r²SCAN+rVV10 little, if at all. In our tests on such compounds of Pb, Bi or Po, that gap was typically 20 to 30% narrower than HSE06's, which may itself be too wide."]}, "run_times": {"this_property": ["Our DFT code, r²SCAN+rVV10 single point with Bader charges (12 atoms, 96 k-points): 38 s on 16 vCPUs (Intel Xeon)."]}}